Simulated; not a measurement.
{"formula": "Ag2MnP2S6", "space_group": "C2/c", "property": "magnetic ground state among collinear orders", "method": {"name": "r²SCAN+rVV10", "program": "dft", "known_error": "On insulators without a U in our tests, it told rightly whether a magnet has a net moment or is an antiferromagnet in 124 of 135, missed measured ordered moments by 0.4 μB on average, and gave an order to 9 of 22 that really have none. Its competing phases and elements may have used one too. Put on one zero, their energies agreed within 0.13 meV per atom in nine of ten, but about one magnetic run in fifty ended in another state."}, "notes": ["The moments are spins alone, and a site's is that within a sphere whose radius is about 0.4 of its atom's shortest bond.", "Without a U, the gap in r²SCAN+rVV10 of a compound with moments on an open d shell can be several times too narrow."], "caution": "Some of these results are doubtful; see the notes after them.", "structure": {"cell": {"a": 6.319, "b": 10.925, "c": 13.271, "beta": 98.62}, "sites": [["Ag", "8f", 0.0413, 0.082, 0.3657], ["Mn", "4e", 0, 0.4176, 0.25], ["P", "8f", 0.0301, 0.2507, 0.8355], ["S", "8f", 0.064, 0.4179, 0.62], ["S", "8f", 0.1505, 0.1127, 0.6179], ["S", "8f", 0.1506, 0.2777, 0.1231]], "relaxed_in": "r²SCAN+rVV10", "starting_structure": "a guess, made by putting other elements into another crystal's structure, and relaxing or resizing it with learned potentials"}, "values": {"magnetic_order": "antiferromagnetic", "kind_of_order_is_decided_in_this_method": true, "net_moment_μB_per_formula_unit": 0.0, "site_moments_μB": {"Mn": [4.33, -4.33]}, "list_of_orders": [{"order": "the ground state's order (spins opposed in 2/3 of the Mn–Mn pairs at 6.32 Å and none at 6.87 Å)", "energy_meV_per_magnetic_atom": -11.7}, {"order": "spins opposed in 2/3 of the Mn–Mn pairs at 6.32 Å and half at 6.87 Å", "energy_meV_per_magnetic_atom": -11.5}, {"order": "spins opposed in 2/3 of the Mn–Mn pairs at 6.32 Å and all at 6.87 Å", "energy_meV_per_magnetic_atom": -11.3}, {"order": "spins opposed in none of the Mn–Mn pairs at 6.32 Å and all at 6.87 Å", "energy_meV_per_magnetic_atom": -1.6}, {"order": "parallel spins", "energy_meV_per_magnetic_atom": 0}]}, "ground_state": {"method": "r²SCAN+rVV10", "program": "dft", "energy_above_hull_meV_per_atom": 0}, "notes_on_the_results": {"notes": ["By their coarse meshes of k-points, the list's energies can be several meV off.", "Spins are opposed in 2/3 of the Mn–Mn pairs at 6.31 Å and in none at 6.88 Å. The spins form alternating (100) layers, 3.1 Å apart. With its spins parallel, the net moment is 5.00 μB per formula unit, which counts the spin outside the spheres too.", "This is the lowest state found from 14 collinear starts. The list's distances and energies, per Mn, are from rougher runs with fewer k-points, on the structure relaxed from parallel spins. With the two compared states relaxed and with the full k-points, this state lies 11.8 meV per Mn below parallel spins. The list leaves out further states, from −0.8 up."]}}